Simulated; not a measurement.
{"material": "amorphous As₅₇Te₃₈.₇Se₄.₃", "family": "chalcogenide glasses", "design": {"Ge": 0, "As": 57, "Sb": 0, "Si": 0, "Ga": 0, "chalcogens": {"Te": 90, "Se": 10}}, "nominal_atomic_percent": {"As": 57, "Te": 38.7, "Se": 4.3}, "method": "One small cell of this glass, which a learned potential quenched from the melt. r²SCAN-D3 in the DFT code relaxed the atoms without spin, in a cell whose volume the potential had set, and HSE06 was run on the result. A gap lies between a cell's highest filled and lowest empty levels at Γ. The gap without tail states leaves about four orbitals per hundred atoms out of each band. The formation energy is from the elements' crystals, with no correction. The quench is many orders of magnitude faster than any real melt's, and the glass has no hydrogen or pores, so a deposited film may be denser or lighter. This composition may crystallise or unmix when it is really melted. In tests r²SCAN-D3 lowered the potential's resting cells by 20 to 75 meV/atom, so the potential's structures are approximate.", "check_against_measurements": "None of these values has been checked against measurements.", "atoms_in_the_cell": {"As": 46, "Se": 4, "Te": 31}, "shows_crystalline_order": false, "formation_energy_ev_per_atom": 0.114, "r2scan_gap_ev": 0.251, "r2scan_gap_without_tail_states_ev": 1.032, "hse06_gap_ev": 0.374, "hse06_gap_without_tail_states_ev": 1.362, "relaxation": {"converged": true, "steps": 13, "energy_change_ev": -2.054, "largest_force_left_ev_per_angstrom": 0.055}, "structure_from_the_learned_potential": {"cubic_cell_side_angstrom": 13.56, "positions_angstrom": {"As": [[0.053, 1.484, 1.072], [7.015, 2.842, 8.194], [0.51, 5.705, 2.334], [9.985, 13.459, 0.813], [7.47, 6.26, 9.029], [2.434, 8.445, 3.191], [9.953, 6.032, 2.323], [2.195, 12.154, 0.091], [1.983, 7.229, 1.049], [2.67, 5.122, 5.144], [2.51, 12.556, 9.576], [12.62, 1.287, 8.132], [10.436, 0.564, 3.167], [6.546, 9.388, 8.307], [1.019, 11.777, 7.718], [8.975, 10.099, 8.342], [0.958, 6.843, 4.503], [12.238, 13.405, 13.408], [5.669, 10.759, 11.404], [9.988, 13.547, 10.937], [3.425, 1.854, 0.551], [8.932, 9.712, 5.875], [6.626, 5.694, 11.298], [3.389, 10.382, 10.395], [3.74, 0.106, 12.381], [8.435, 3.387, 4.863], [12.813, 1.31, 3.41], [2.145, 9.97, 12.473], [3.901, 5.75, 1.596], [13.418, 10.404, 11.593], [12.498, 12.506, 8.943], [1.361, 3.365, 6.437], [0.887, 9.433, 8.485], [0.397, 12.72, 10.916], [5.336, 2.987, 3.667], [10.31, 1.357, 7.173], [11.396, 4.033, 2.794], [12.783, 11.069, 0.419], [8.24, 12.074, 5.674], [5.484, 8.747, 12.885], [1.514, 2.466, 10.333], [10.169, 10.977, 0.621], [5.662, 12.427, 13.308], [9.308, 2.715, 2.623], [1.991, 4.306, 8.677], [2.392, 4.159, 2.875]], "Se": [[6.893, 1.532, 4.845], [4.55, 7.286, 3.377], [6.828, 8.55, 6.049], [6.824, 4.927, 3.941]], "Te": [[3.186, 1.449, 6.667], [4.155, 11.334, 1.604], [5.925, 2.458, 1.117], [11.674, 7.762, 1.315], [0.369, 6.59, 11.441], [8.066, 1.462, 12.147], [3.151, 0.649, 4.049], [5.55, 5.003, 7.769], [11.943, 4.683, 5.629], [2.956, 8.462, 7.118], [5.911, 2.097, 10.491], [8.717, 13.41, 8.655], [12.412, 2.548, 10.454], [10.896, 12.638, 5.803], [11.918, 10.813, 3.491], [12.418, 9.019, 6.845], [3.618, 10.789, 5.792], [0.596, 12.595, 3.844], [4.392, 7.088, 11.182], [7.897, 7.684, 12.475], [9.136, 4.211, 8.96], [12.038, 3.395, 0.22], [10.266, 6.734, 4.83], [10.618, 8.051, 8.761], [13.365, 5.757, 8.82], [7.999, 9.846, 1.998], [2.584, 3.744, 12.423], [7.37, 12.221, 3.18], [5.514, 11.793, 7.588], [9.336, 11.056, 11.654], [11.281, 7.122, 12.177]]}}, "structure_relaxed_by_dft": {"cubic_cell_side_angstrom": 13.56, "positions_angstrom": {"As": [[13.492, 1.462, 0.853], [6.9, 2.82, 8.303], [0.404, 5.498, 2.426], [10.172, 13.239, 0.75], [7.636, 6.167, 9.408], [1.969, 8.557, 3.418], [9.846, 5.726, 2.431], [2.297, 11.902, 13.45], [1.636, 7.289, 1.237], [2.628, 5.378, 5.232], [2.72, 12.633, 9.372], [12.726, 1.324, 8.155], [10.692, 0.226, 3.192], [6.641, 9.268, 7.904], [1.074, 11.888, 7.583], [9.068, 10.097, 8.058], [0.64, 6.741, 4.614], [12.343, 13.231, 13.22], [5.755, 10.901, 11.356], [9.755, 13.499, 11.039], [3.191, 1.746, 0.532], [9.021, 9.884, 5.522], [6.603, 5.647, 11.593], [3.6, 10.465, 10.132], [3.705, 0.157, 12.242], [8.357, 3.134, 5.032], [12.995, 1.103, 3.252], [2.343, 9.843, 12.112], [3.797, 6.103, 1.765], [0.079, 10.539, 11.46], [12.671, 12.55, 9.019], [1.42, 3.626, 6.55], [0.834, 9.581, 8.413], [0.731, 12.901, 10.839], [5.091, 2.873, 3.711], [10.51, 1.384, 7.12], [11.345, 3.785, 2.79], [13.481, 11.153, 0.383], [8.179, 12.216, 5.643], [5.42, 8.881, 12.799], [1.568, 2.657, 10.341], [10.175, 10.774, 0.536], [5.573, 12.505, 13.31], [9.342, 2.318, 2.903], [2.041, 4.652, 8.785], [2.557, 4.274, 3.011]], "Se": [[6.619, 1.397, 4.958], [4.261, 7.788, 3.42], [7.022, 8.538, 5.668], [6.992, 4.62, 3.779]], "Te": [[3.437, 1.967, 6.853], [3.995, 11.549, 1.806], [5.59, 2.576, 1.138], [11.59, 7.498, 1.507], [0.421, 6.788, 11.519], [7.894, 1.372, 12.302], [3.374, 0.553, 4.467], [5.656, 5.171, 8.01], [11.885, 4.413, 5.899], [2.785, 8.495, 6.906], [5.783, 1.804, 10.571], [8.637, 0.2, 8.673], [12.488, 2.644, 10.43], [11.109, 12.732, 5.774], [12.159, 10.445, 3.293], [12.278, 9.218, 6.881], [3.566, 10.903, 5.692], [0.622, 12.284, 3.495], [4.536, 7.15, 11.015], [7.775, 7.624, 12.9], [9.054, 3.922, 9.245], [11.631, 3.177, 0.174], [10.161, 6.37, 5.017], [10.329, 7.796, 8.401], [13.424, 6.067, 8.854], [8.063, 10.115, 1.987], [2.316, 3.804, 12.576], [7.344, 12.567, 3.166], [5.76, 11.743, 7.276], [9.286, 10.924, 11.508], [11.269, 7.256, 12.313]]}}, "run_times": ["a learned potential's quench at 0.5 K/ps in LAMMPS, 4 melts to a run, 4 runs (400 atoms): 6,192 to 6,253 s each on 4 vCPUs (AMD EPYC).", "a learned potential's quench of 6 small cells in LAMMPS (80 atoms): 255 s on 4 vCPUs (Intel Xeon).", "r²SCAN-D3 relaxation, 6 runs (80 to 81 atoms): 163 to 577 s each on 16 vCPUs (AMD EPYC, Intel Xeon).", "r²SCAN-D3 single point, 6 runs (80 to 81 atoms): 10 to 24 s each on 16 vCPUs (AMD EPYC).", "HSE06 single point, 6 runs (80 to 81 atoms): 35 to 74 s each on 16 vCPUs (AMD EPYC, Intel Xeon)."]}